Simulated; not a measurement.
{"material": "P-4m2 CdZnTe₂(112) [zincblende (110)] on Fm-3m ZrO₂(110)", "family": "junctions of semiconductors and insulators", "design": {"substrate": "ZrO2 Fm-3m", "film": "CdZnTe2", "fit": 1}, "method": "One abrupt interface between two stoichiometric slabs in vacuum, at 0 K, with the film strained to the substrate. Indices are on the axes of each space group's standard setting. Each crystal was relaxed beforehand in r²SCAN+rVV10 in VASP. The learned potential PET-MAD ranked its faces and endings, and with D3 chose the arrangement, and but for magnetic metals and some other magnets set the film's thinning and inner displacements and each slab's far face, which DFT holds as they are. r²SCAN+rVV10 in our DFT code (PAW, 480 eV, dipole correction) relaxed up to 6 Å on each side of the interface, and the same atoms of each slab alone, for up to three pairs of endings. The values are those of the pair with the highest work of separation less the cost of its two cuts, which is the potential's less what the bare slabs gain in DFT. Band edges are those of the unstrained bulk crystals in HSE06, plus any spin–orbit shift from r²SCAN in VASP, lined up by the atoms' potentials in each slab's middle, and followed to the interface along any field there.", "check_against_measurements": {"summary": "The valence offsets were compared with published measurements on 103 pairs, whatever face was measured, and the conduction offsets on 40, many of them derived from measured gaps. They were 0.91 and 0.93 eV off (root mean square). Half of the valence offsets were within 0.38 eV, but 19 missed by over 1 eV, and the worst by 3.9 eV. Sorted afterwards, those with a face that is said to be made neutral by a partly filled plane, or with a warning of a field, did no better than predicting no change, and those with a gap of over 6 eV were about 1.2 eV off. The work and the dipole are unchecked. About a fifth of the library was added after this comparison: most of its magnets, ordered alloys and semimetals, every crystal of over 24 atoms, and those with Pr, Nd or a noble gas.", "properties": {"valence offset": {"bar": "missed, with a mean error in a change of 0.92 eV, against a bar of 0.35 and 1.76 for predicting no change", "least_change_taken_as_resolved": "0.95 eV"}, "conduction offset": {"bar": "missed, with a mean error in a change of 0.70 eV, against a bar of 0.35 and 1.42 for predicting no change", "least_change_taken_as_resolved": "0.95 eV"}}}, "known_limit": "Our DFT code often warns that a k-mesh, which is shifted off Γ, lacks the crystal's symmetry. For 107 bulk crystals with that warning, the HSE06 gaps were within 0.1 eV of VASP's. Its effect on the slabs is untested.", "warnings": ["CdZnTe₂ is a small ordered cell, which stands for a crystal whose mixed atoms are usually disordered. Its gap and band edges may differ from a random one's by a few tenths of an eV.", "Nothing tests how far the two crystals would react in time, or whether this interface could be grown. Other faces, endings or oxygen contents can give very different values."], "caution": "Some of these results are doubtful; see the notes after them.", "substrate": {"formula": "ZrO2", "space_group": "Fm-3m", "lattice_lengths_A": [5.081, 5.081, 5.081], "face": "(110)", "cells_in_the_ending": 1, "outer_planes_before_relaxing": "ZrO₂, ZrO₂ at 1.8 Å", "on_the_relaxed_bare_face": "each element's outermost atom lies at a depth of 0.0 Å for O and 0.3 Å for Zr", "hse06_gap_eV": 5.0, "r2scan_rvv10_gap_without_spin_orbit_coupling_eV": 3.89, "spin_orbit_coupling_included": true, "bare_ionisation_energy_eV": 6.54, "bare_electron_affinity_eV": 1.54}, "film": {"formula": "CdZnTe2", "space_group": "P-4m2", "lattice_lengths_A": [4.431, 4.431, 6.381], "face": "(112)", "cells_in_the_ending": 1, "outer_planes_before_relaxing": "CdZnTe₂, CdZnTe₂ at 2.3 Å", "on_the_relaxed_bare_face": "each element's outermost atom lies at a depth of 0.0 Å for Te, 0.9 Å for Cd and 0.9 Å for Zn", "note": "The lattice lengths are the unstrained crystal's, and the bare levels the strained film's.", "hse06_gap_eV": 1.53, "r2scan_rvv10_gap_without_spin_orbit_coupling_eV": 1.36, "spin_orbit_coupling_included": true, "bare_ionisation_energy_eV": 5.35, "bare_electron_affinity_eV": 3.82}, "fit": "1 cell of CdZnTe₂(112) on 3 of ZrO₂(110), with [1-10] along [1-1-2], in 54.8 Å² and 139 atoms; the film is strained by −0.7% and −1.6% in the plane and +1.0% along its normal", "values": {"valence_offset_eV": 2.67, "conduction_offset_eV": -0.8, "work_of_separation_J_per_m2": 0.77, "shortest_distance_across_A": 1.86, "interface_dipole_eV": 1.47, "alignment": "straddling (type I), with the lower conduction edge in CdZnTe₂ and the higher valence edge in CdZnTe₂"}, "standard_errors": {}, "definitions": {"valence_offset_eV": "The film's valence edge less the substrate's.", "conduction_offset_eV": "The film's conduction edge less the substrate's.", "work_of_separation_J_per_m2": "The energy to part the interface into two relaxed slabs, with the film still strained.", "shortest_distance_across_A": "The shortest distance between an atom of the substrate and one of the film.", "interface_dipole_eV": "How far joining raises the film's levels against the substrate's, from where a common vacuum level puts them."}, "search": ["the learned potential PET-MAD, with D3's dispersion, relaxed 32 placings, and has a work of separation of 0.85 J/m² for this one", "ZrO₂ ends, before relaxing and in one cell of its face, in ZrO₂, ZrO₂ at 1.8 Å", "CdZnTe₂ ends, before relaxing and in one cell of its face, in CdZnTe₂, CdZnTe₂ at 2.3 Å", "CdZnTe₂'s indices are on its ordered cell's axes, and its (112) is the (110) face of its parent zincblende"], "other_endings": [], "bonding": "shortest distance across 1.86 Å (Zn–O, the film's atom first); contacts within 1.17 times their covalent radii and 0.7 Å of both atoms' shortest: Zn–O 1.8 per nm² at 1.86 Å, Te–Zr 3.7 per nm² at 3.17–3.22 Å", "structure": {"cell_A": [[3.593, 5.081, 0.0], [-7.185, 5.081, 0.0], [0.0, 0.0, 56.0]], "symbols": "Zr O O Zr O O Zr O O Zr O O Zr O O Zr O O Zr O O Zr O O Zr O O Zr O O Zr O O Zr O O Zr O O Zr O O Zr O O Zr O O Zr O O Zr O O Zr O O Zr O O Zr O O Zr O O Zr O O Zr O O Zr O O Zr O O Zr O O Zr O O Zr O O Zr O O Zr O O Zr O O Zr O O Te Cd Zn Te Te Cd Zn Te Te Cd Zn Te Te Cd Zn Te Te Cd Zn Te Te Cd Zn Te Te Cd Zn Te Te Cd Zn Te Te Cd Zn Te Te Cd Zn Te", "substrate_atoms": 99, "positions_from_the_learned_potential_A": [[-3.59, 5.08, 7.53], [-1.8, 6.31, 7.26], [-5.39, 3.86, 7.26], [-1.79, 7.62, 8.92], [-3.59, 8.88, 9.1], [-3.59, 6.35, 9.1], [-3.59, 5.08, 10.97], [-1.8, 6.35, 10.89], [-5.39, 3.82, 10.89], [-1.8, 7.62, 12.68], [-3.59, 8.89, 12.68], [-3.59, 6.35, 12.68], [-3.59, 5.08, 14.48], [-1.8, 6.35, 14.48], [-5.39, 3.81, 14.48], [-1.8, 7.62, 16.27], [-3.59, 8.89, 16.27], [-3.59, 6.35, 16.27], [-3.59, 5.08, 18.07], [-1.8, 6.35, 18.07], [-5.39, 3.81, 18.07], [-1.8, 7.62, 19.87], [-3.59, 8.89, 19.87], [-3.59, 6.35, 19.87], [-3.49, 5.07, 21.6], [-1.77, 6.13, 21.5], [-1.97, 8.72, 21.75], [-1.83, 7.87, 23.71], [-3.77, 9.03, 23.73], [-3.47, 6.48, 23.38], [-3.55, 5.24, 25.05], [-1.8, 6.44, 25.38], [-5.25, 4.05, 25.28], [-3.59, 10.16, 7.53], [-5.39, 6.31, 7.26], [1.8, 3.86, 7.26], [-5.39, 7.62, 8.92], [0.0, 3.8, 9.1], [0.0, 1.27, 9.1], [3.59, 5.08, 10.97], [-5.39, 6.35, 10.89], [1.8, 3.82, 10.89], [1.8, 2.54, 12.68], [0.0, 3.81, 12.68], [-0.0, 1.27, 12.68], [0.0, 0.0, 14.48], [-5.39, 6.35, 14.48], [1.8, 3.81, 14.48], [1.8, 2.54, 16.27], [0.0, 3.81, 16.27], [-0.0, 1.27, 16.27], [0.0, 0.0, 18.07], [-5.39, 6.35, 18.07], [1.8, 3.81, 18.07], [1.8, 2.54, 19.87], [0.0, 3.81, 19.87], [-0.0, 1.27, 19.87], [3.56, 5.06, 21.65], [-5.35, 6.21, 21.69], [1.84, 3.69, 21.62], [-5.36, 7.56, 23.34], [0.25, 3.97, 23.61], [-0.02, 1.47, 23.36], [-6.99, 5.35, 25.31], [-5.3, 6.63, 25.2], [-3.71, 9.88, 27.06], [0.0, 5.08, 7.53], [1.8, 6.31, 7.26], [-1.8, 3.86, 7.26], [-1.79, 2.54, 8.92], [-3.59, 3.8, 9.1], [0.0, 6.35, 9.1], [-0.0, 5.08, 10.97], [-1.8, 1.27, 10.89], [-1.8, 3.82, 10.89], [-1.8, 2.54, 12.68], [-3.59, 3.81, 12.68], [-0.0, 6.35, 12.68], [-0.0, 5.08, 14.48], [-1.8, 1.27, 14.48], [-1.8, 3.81, 14.48], [-1.8, 2.54, 16.27], [-3.59, 3.81, 16.27], [-0.0, 6.35, 16.27], [-0.0, 5.08, 18.07], [1.8, 6.35, 18.07], [-1.8, 3.81, 18.07], [-1.8, 2.54, 19.87], [-3.59, 3.81, 19.87], [-0.0, 6.35, 19.87], [-0.01, 5.07, 21.62], [1.75, 6.2, 21.68], [-1.72, 3.63, 21.75], [-1.86, 2.48, 23.59], [-3.64, 3.96, 23.38], [-0.14, 6.53, 23.45], [-0.19, 5.22, 25.11], [1.72, 6.04, 25.16], [-1.89, 3.88, 25.15], [-0.33, 7.69, 48.74], [-1.33, 2.22, 47.9], [-4.97, 4.79, 47.87], [3.32, 4.85, 48.56], [-3.82, 6.45, 46.25], [-1.01, 6.49, 46.29], [2.53, 3.88, 46.26], [-0.1, 3.84, 46.05], [3.37, 5.13, 44.06], [-4.62, 5.12, 43.93], [-1.04, 2.56, 43.94], [-0.08, 7.57, 43.84], [-0.19, 3.84, 41.78], [2.6, 3.83, 41.67], [-1.0, 6.34, 41.68], [-3.64, 6.28, 41.58], [-0.16, 7.62, 39.52], [-0.96, 2.53, 39.42], [-4.56, 5.05, 39.42], [-3.61, 10.07, 39.32], [-3.72, 6.33, 37.26], [-0.93, 6.32, 37.16], [2.65, 3.76, 37.16], [0.02, 3.69, 37.06], [3.5, 5.04, 35.0], [-4.49, 5.03, 34.9], [-0.91, 2.46, 34.9], [0.05, 7.48, 34.8], [-0.12, 3.69, 32.68], [-4.53, 8.77, 32.72], [-0.86, 6.22, 32.67], [-3.5, 6.18, 32.55], [0.01, 7.56, 30.54], [-0.79, 2.41, 30.17], [-4.51, 4.95, 30.41], [-3.51, 9.95, 30.45], [-3.79, 6.08, 28.17], [-1.12, 5.9, 28.66], [-4.34, 8.66, 28.3], [0.23, 3.63, 27.82]], "relaxed_positions_A": [[-3.59, 5.08, 7.53], [-1.8, 6.31, 7.26], [-5.39, 3.86, 7.26], [-1.79, 7.62, 8.92], [-3.59, 8.88, 9.1], [-3.59, 6.35, 9.1], [-3.59, 5.08, 10.97], [-1.8, 6.35, 10.89], [-5.39, 3.82, 10.89], [-1.8, 7.62, 12.68], [-3.59, 8.89, 12.68], [-3.59, 6.35, 12.68], [-3.59, 5.08, 14.48], [-1.8, 6.35, 14.48], [-5.39, 3.81, 14.48], [-1.8, 7.62, 16.27], [-3.59, 8.89, 16.27], [-3.59, 6.35, 16.27], [-3.59, 5.08, 18.07], [-1.8, 6.35, 18.07], [-5.39, 3.81, 18.07], [-1.8, 7.62, 19.87], [-3.59, 8.89, 19.87], [-3.59, 6.35, 19.87], [-3.5, 5.06, 21.61], [-1.77, 6.11, 21.49], [-1.95, 8.7, 21.75], [-1.83, 7.87, 23.72], [-3.77, 9.04, 23.72], [-3.47, 6.48, 23.37], [-3.56, 5.25, 25.06], [-1.8, 6.45, 25.38], [-5.25, 4.06, 25.27], [-3.59, 10.16, 7.53], [-5.39, 6.31, 7.26], [1.8, 3.86, 7.26], [-5.39, 7.62, 8.92], [0.0, 3.8, 9.1], [0.0, 1.27, 9.1], [3.59, 5.08, 10.97], [-5.39, 6.35, 10.89], [1.8, 3.82, 10.89], [1.8, 2.54, 12.68], [0.0, 3.81, 12.68], [0.0, 1.27, 12.68], [0.0, 0.0, 14.48], [-5.39, 6.35, 14.48], [1.8, 3.81, 14.48], [1.8, 2.54, 16.27], [0.0, 3.81, 16.27], [0.0, 1.27, 16.27], [0.0, 0.0, 18.07], [-5.39, 6.35, 18.07], [1.8, 3.81, 18.07], [1.8, 2.54, 19.87], [0.0, 3.81, 19.87], [0.0, 1.27, 19.87], [3.56, 5.06, 21.68], [-5.35, 6.19, 21.68], [1.84, 3.68, 21.62], [-5.36, 7.55, 23.34], [0.26, 3.98, 23.61], [-0.02, 1.47, 23.35], [-6.99, 5.35, 25.32], [-5.3, 6.63, 25.2], [-3.73, 9.85, 27.05], [0.0, 5.08, 7.53], [1.8, 6.31, 7.26], [-1.8, 3.86, 7.26], [-1.79, 2.54, 8.92], [-3.59, 3.8, 9.1], [0.0, 6.35, 9.1], [-0.0, 5.08, 10.97], [-1.8, 1.27, 10.89], [-1.8, 3.82, 10.89], [-1.8, 2.54, 12.68], [-3.59, 3.81, 12.68], [0.0, 6.35, 12.68], [0.0, 5.08, 14.48], [-1.8, 1.27, 14.48], [-1.8, 3.81, 14.48], [-1.8, 2.54, 16.27], [-3.59, 3.81, 16.27], [0.0, 6.35, 16.27], [0.0, 5.08, 18.07], [1.8, 6.35, 18.07], [-1.8, 3.81, 18.07], [-1.8, 2.54, 19.87], [-3.59, 3.81, 19.87], [0.0, 6.35, 19.87], [-0.01, 5.06, 21.64], [1.75, 6.18, 21.68], [-1.72, 3.62, 21.75], [-1.87, 2.49, 23.6], [-3.63, 3.96, 23.4], [-0.15, 6.53, 23.43], [-0.19, 5.23, 25.11], [1.71, 6.05, 25.15], [-1.88, 3.89, 25.14], [-0.32, 7.7, 48.78], [-1.33, 2.23, 47.94], [-4.97, 4.8, 47.91], [3.32, 4.86, 48.61], [-3.82, 6.46, 46.3], [-1.01, 6.51, 46.34], [2.54, 3.89, 46.3], [-0.1, 3.85, 46.09], [3.37, 5.14, 44.1], [-4.61, 5.13, 43.97], [-1.03, 2.57, 43.98], [-0.07, 7.59, 43.88], [-0.18, 3.85, 41.82], [2.61, 3.84, 41.71], [-1.0, 6.36, 41.72], [-3.63, 6.29, 41.62], [-0.15, 7.64, 39.56], [-0.95, 2.55, 39.46], [-4.56, 5.06, 39.46], [-3.6, 10.08, 39.36], [-3.71, 6.34, 37.3], [-0.92, 6.33, 37.2], [2.66, 3.77, 37.2], [0.03, 3.71, 37.1], [3.51, 5.05, 35.04], [-4.48, 5.04, 34.94], [-0.9, 2.48, 34.95], [0.06, 7.49, 34.84], [-0.12, 3.71, 32.71], [-4.53, 8.79, 32.77], [-0.86, 6.24, 32.71], [-3.5, 6.2, 32.58], [0.0, 7.58, 30.57], [-0.8, 2.44, 30.22], [-4.5, 4.97, 30.43], [-3.51, 9.98, 30.48], [-3.81, 6.1, 28.16], [-1.14, 5.94, 28.7], [-4.38, 8.69, 28.35], [0.2, 3.66, 27.84]], "largest_force_eV_per_A": 0.03}, "notes_on_the_results": {"warnings": ["The joined cell has rearranged, moving an atom of O in ZrO₂ by 2.6 Å, and another search could end elsewhere.", "The crystals have begun to react or mix, and the values include that. These atoms have lost at least half of their shortest bonds to their own crystal, and are bonded to the other: 1 O of ZrO₂ (from Zr to Zn)."]}, "run_times": ["structure search with the learned potential PET-MAD and D3 (139 atoms): 391 s on 16 vCPUs (Intel Xeon).", "r²SCAN+rVV10 potentials and edges of a bulk crystal in our DFT code, 2 runs (3 to 4 atoms): 3 to 5 s each on 16 vCPUs (AMD EPYC).", "HSE06 band edges of a bulk crystal in our DFT code, 2 runs (3 to 4 atoms): 7 to 8 s each on 16 vCPUs (AMD EPYC, Intel Xeon).", "r²SCAN+rVV10 relaxation of a slab in our DFT code, 3 runs (40 to 139 atoms): 41 to 970 s each on 16 vCPUs (Intel Xeon).", "r²SCAN+rVV10 single point of a slab in our DFT code, 3 runs (40 to 139 atoms): 53 to 211 s each on 16 vCPUs (AMD EPYC, Intel Xeon)."]}